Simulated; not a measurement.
{"material": "Cmce Ba₂PdF₆(100) on Fd-3m ZnGa₂O₄(100)", "family": "junctions of semiconductors and insulators", "design": {"substrate": "ZnGa2O4", "film": "Ba2PdF6", "fit": 1}, "method": "One abrupt interface between two stoichiometric slabs in vacuum, at 0 K, with the film strained to the substrate. Indices are on the axes of each space group's standard setting. Each crystal was relaxed beforehand in r²SCAN+rVV10 in VASP. The learned potential PET-MAD ranked its faces and endings, and with D3 chose the arrangement, and but for magnetic metals and some other magnets set the film's thinning and inner displacements and each slab's far face, which DFT holds as they are. r²SCAN+rVV10 in our DFT code (PAW, 480 eV, dipole correction) relaxed up to 6 Å on each side of the interface, and the same atoms of each slab alone, for up to three pairs of endings. The values are those of the pair with the highest work of separation less the cost of its two cuts, which is the potential's less what the bare slabs gain in DFT. Band edges are those of the unstrained bulk crystals in HSE06, plus any spin–orbit shift from r²SCAN in VASP, lined up by the atoms' potentials in each slab's middle, and followed to the interface along any field there.", "check_against_measurements": {"summary": "The valence offsets were compared with published measurements on 103 pairs, whatever face was measured, and the conduction offsets on 40, many of them derived from measured gaps. They were 0.91 and 0.93 eV off (root mean square). Half of the valence offsets were within 0.38 eV, but 19 missed by over 1 eV, and the worst by 3.9 eV. Sorted afterwards, those with a face that is said to be made neutral by a partly filled plane, or with a warning of a field, did no better than predicting no change, and those with a gap of over 6 eV were about 1.2 eV off. The work and the dipole are unchecked. About a fifth of the library was added after this comparison: most of its magnets, ordered alloys and semimetals, every crystal of over 24 atoms, and those with Pr, Nd or a noble gas.", "properties": {"valence offset": {"bar": "missed, with a mean error in a change of 0.92 eV, against a bar of 0.35 and 1.76 for predicting no change", "least_change_taken_as_resolved": "0.95 eV"}, "conduction offset": {"bar": "missed, with a mean error in a change of 0.70 eV, against a bar of 0.35 and 1.42 for predicting no change", "least_change_taken_as_resolved": "0.95 eV"}}}, "known_limit": "Our DFT code often warns that a k-mesh, which is shifted off Γ, lacks the crystal's symmetry. For 107 bulk crystals with that warning, the HSE06 gaps were within 0.1 eV of VASP's. Its effect on the slabs is untested.", "warnings": ["Nothing tests how far the two crystals would react in time, or whether this interface could be grown. Other faces, endings or oxygen contents can give very different values."], "caution": "Some of these results are doubtful; see the notes after them.", "substrate": {"formula": "ZnGa2O4", "space_group": "Fd-3m", "lattice_lengths_A": [8.322, 8.322, 8.322], "face": "(100)", "cells_in_the_ending": 1, "outer_planes_before_relaxing": "GaO₂, Zn at 1.1 Å, Ga₂O₄ at 2.2 Å (the cut goes through a plane of Ga₂O₄, and leaves it partly filled, with GaO₂)", "on_the_relaxed_bare_face": "each element's outermost atom lies at a depth of 0.0 Å for O, 0.4 Å for Ga and 1.0 Å for Zn", "hse06_gap_eV": 4.42, "r2scan_rvv10_gap_without_spin_orbit_coupling_eV": 3.2, "spin_orbit_coupling_included": true, "bare_ionisation_energy_eV": 9.75, "bare_electron_affinity_eV": 5.33}, "film": {"formula": "Ba2PdF6", "space_group": "Cmce", "lattice_lengths_A": [17.05, 6.141, 6.14], "face": "(100)", "cells_in_the_ending": 1, "outer_planes_before_relaxing": "F₂, Ba₂ at 1.5 Å, F₄ at 2.9 Å (the cut goes through a plane of F₄, and leaves it partly filled, with F₂)", "on_the_relaxed_bare_face": "each element's outermost atom lies at a depth of 0.0 Å for F, 0.9 Å for Ba and 3.8 Å for Pd", "note": "The lattice lengths are the unstrained crystal's, and the bare levels the strained film's.", "hse06_gap_eV": 4.02, "r2scan_rvv10_gap_without_spin_orbit_coupling_eV": 2.19, "spin_orbit_coupling_included": true, "bare_ionisation_energy_eV": 6.73, "bare_electron_affinity_eV": 2.7}, "fit": "1 cell of Ba₂PdF₆(100) on 1 of ZnGa₂O₄(100), with [010] along [011], in 34.6 Å² and 117 atoms; the film is strained by −4.2% and −4.2% in the plane and +4.8% along its normal", "values": {"valence_offset_eV": 0.39, "conduction_offset_eV": -0.01, "work_of_separation_J_per_m2": 2.2, "shortest_distance_across_A": 1.95, "interface_dipole_eV": -2.64, "alignment": "between types I and II, as the two conduction edges are nearly level"}, "standard_errors": {"work_of_separation_J_per_m2": 0.01, "valence_offset_eV": 0.19, "conduction_offset_eV": 0.19, "interface_dipole_eV": 0.15, "shortest_distance_across_A": 0.02}, "definitions": {"valence_offset_eV": "The film's valence edge less the substrate's.", "conduction_offset_eV": "The film's conduction edge less the substrate's.", "work_of_separation_J_per_m2": "The energy to part the interface into two relaxed slabs, with the film still strained.", "shortest_distance_across_A": "The shortest distance between an atom of the substrate and one of the film.", "interface_dipole_eV": "How far joining raises the film's levels against the substrate's, from where a common vacuum level puts them.", "standard_errors": "Rough allowances for tied endings, a field in a slab, charge in r²SCAN's bands or a semimetal's gap on the k-mesh. They aren't statistical, and leave out the method's own error."}, "search": ["the learned potential PET-MAD, with D3's dispersion, relaxed 30 placings of 2 pairs of endings, and has a work of separation of 2.17 J/m² for this one", "ZnGa₂O₄ ends, before relaxing and in one cell of its face, in GaO₂, Zn at 1.1 Å, Ga₂O₄ at 2.2 Å (the cut goes through a plane of Ga₂O₄, and leaves it partly filled, with GaO₂)", "Ba₂PdF₆ ends, before relaxing and in one cell of its face, in F₂, Ba₂ at 1.5 Å, F₄ at 2.9 Å (the cut goes through a plane of F₄, and leaves it partly filled, with F₂)"], "other_endings": ["in the same DFT with ZnGa₂O₄ ending in another arrangement of the same planes, which ranks 0.01 J/m² behind: valence offset +0.00 eV, conduction offset −0.39 eV, dipole −2.33 eV and work of separation 2.18 J/m², with a bare ionisation energy of 9.05 eV for ZnGa₂O₄ and F–Ga nearest across (its joined cell's furthest atom, of Ga, moved 0.44 Å; less sure, for a rearranged bare slab)", "another pair of endings ties with the first, in this ranking or in the potential's alone, so its values could have come first"], "bonding": "shortest distance across 1.95 Å (F–Ga, the film's atom first); contacts within 1.17 times their covalent radii and 0.7 Å of both atoms' shortest: F–Ga 5.8 per nm² at 1.95–2.02 Å, Ba–O 11.6 per nm² at 2.61–2.67 Å, Ba–Zn 2.9 per nm² at 3.28 Å", "structure": {"cell_A": [[5.885, 0.0, 0.0], [0.0, 5.885, 0.0], [0.0, 0.0, 60.48]], "symbols": "O O Ga Zn O O Ga Ga O O Zn O O Ga Ga O O Zn O O Ga Ga O O Zn O O Ga Ga O O Zn O O Ga Ga O O Zn O O Ga Ga O O Zn O O Ga Ga O O Zn O O Ga Ga O O Zn Ga O O F F Ba Ba F F F F Pd Pd F F F F Ba Ba F F F F Ba Ba F F F F Pd Pd F F F F Ba Ba F F F F Ba Ba F F F F Pd Pd F F F F Ba Ba F F", "substrate_atoms": 63, "positions_from_the_learned_potential_A": [[4.22, 3.88, 7.45], [1.43, 2.68, 7.43], [5.84, 3.44, 7.79], [2.92, 3.0, 8.48], [5.83, 1.24, 9.58], [0.06, 4.54, 9.54], [4.43, 5.83, 9.73], [1.42, 0.06, 9.79], [2.9, 4.62, 9.79], [2.95, 1.31, 9.71], [0.01, 2.87, 10.71], [1.61, 0.03, 11.72], [4.27, 5.87, 11.69], [2.96, 1.48, 11.74], [2.93, 4.42, 11.76], [4.28, 2.95, 11.84], [1.61, 2.94, 11.84], [5.87, 0.0, 12.83], [2.94, 4.28, 13.74], [2.94, 1.61, 13.74], [1.47, 2.94, 13.83], [4.41, 2.94, 13.83], [-0.0, 1.61, 13.93], [-0.0, 4.28, 13.93], [2.94, -0.0, 14.87], [4.55, 2.94, 15.82], [1.34, 2.94, 15.82], [-0.0, 4.41, 15.92], [-0.0, 1.47, 15.92], [1.34, -0.0, 16.01], [4.55, -0.0, 16.01], [2.94, 2.94, 16.96], [-0.0, 1.34, 17.9], [-0.0, 4.55, 17.9], [4.41, -0.0, 18.0], [1.47, -0.0, 18.0], [2.94, 4.55, 18.09], [2.94, 1.34, 18.09], [0.0, 2.94, 19.04], [1.61, -0.0, 19.98], [4.28, -0.0, 19.98], [2.94, 1.47, 20.08], [2.94, 4.41, 20.08], [4.28, 2.94, 20.17], [1.61, 2.94, 20.17], [0.01, 0.02, 21.12], [2.95, 4.27, 22.05], [2.95, 1.62, 22.06], [1.46, 2.94, 22.18], [4.43, 2.94, 22.14], [0.0, 1.62, 22.26], [5.88, 4.28, 22.22], [3.08, 5.88, 23.11], [4.54, 2.97, 24.15], [1.29, 2.98, 24.18], [5.83, 4.46, 24.19], [5.84, 1.48, 24.3], [1.37, 0.01, 24.24], [4.61, 0.01, 24.31], [2.97, 2.8, 25.3], [2.1, 5.68, 25.92], [3.04, 4.29, 26.54], [2.73, 1.34, 26.57], [3.08, 4.3, 53.04], [0.04, 1.47, 53.05], [4.47, 5.87, 51.76], [1.52, 2.92, 51.75], [2.48, 4.91, 50.27], [5.44, 3.9, 50.3], [0.53, 0.96, 50.25], [3.49, 1.95, 50.3], [1.51, 5.87, 48.85], [4.46, 2.92, 48.87], [0.56, 0.94, 47.42], [3.51, 1.97, 47.43], [2.48, 4.92, 47.43], [5.41, 3.89, 47.43], [4.46, 5.87, 46.0], [1.52, 2.93, 46.0], [0.06, 4.4, 44.4], [0.03, 1.46, 44.4], [2.97, 1.46, 44.4], [3.0, 4.4, 44.4], [1.51, 5.87, 42.8], [4.46, 2.93, 42.8], [5.41, 4.92, 41.37], [2.47, 3.89, 41.37], [3.49, 0.94, 41.36], [0.56, 1.96, 41.37], [4.46, 5.87, 39.93], [1.52, 2.92, 39.93], [3.5, 0.94, 38.49], [0.56, 1.97, 38.5], [5.42, 4.92, 38.5], [2.47, 3.89, 38.5], [1.51, 5.87, 37.06], [4.46, 2.93, 37.07], [3.0, 4.4, 35.47], [2.97, 1.46, 35.47], [0.03, 1.46, 35.47], [0.06, 4.4, 35.46], [4.46, 5.87, 33.87], [1.51, 2.93, 33.86], [2.52, 4.88, 32.38], [5.45, 3.92, 32.39], [0.58, 0.91, 32.44], [3.53, 1.98, 32.42], [1.54, 5.87, 30.99], [4.46, 2.95, 30.98], [0.53, 0.96, 29.6], [3.5, 1.95, 29.58], [2.52, 4.98, 29.52], [5.37, 3.95, 29.54], [4.53, 0.06, 28.01], [1.51, 2.95, 28.23], [5.87, 1.62, 26.25], [0.38, 4.73, 26.35]], "relaxed_positions_A": [[4.22, 3.88, 7.45], [1.43, 2.68, 7.43], [5.84, 3.44, 7.79], [2.92, 3.0, 8.48], [5.83, 1.24, 9.58], [0.06, 4.54, 9.54], [4.43, 5.83, 9.73], [1.42, 0.06, 9.79], [2.9, 4.62, 9.79], [2.95, 1.31, 9.71], [0.01, 2.87, 10.71], [1.61, 0.03, 11.72], [4.27, 5.87, 11.69], [2.96, 1.48, 11.74], [2.93, 4.42, 11.76], [4.28, 2.95, 11.84], [1.61, 2.94, 11.84], [5.87, 0.0, 12.83], [2.94, 4.28, 13.74], [2.94, 1.61, 13.74], [1.47, 2.94, 13.83], [4.41, 2.94, 13.83], [0.0, 1.61, 13.93], [0.0, 4.28, 13.93], [2.94, 0.0, 14.87], [4.55, 2.94, 15.82], [1.34, 2.94, 15.82], [0.0, 4.41, 15.92], [0.0, 1.47, 15.92], [1.34, 0.0, 16.01], [4.55, 0.0, 16.01], [2.94, 2.94, 16.96], [0.0, 1.34, 17.9], [0.0, 4.55, 17.9], [4.41, 0.0, 18.0], [1.47, 0.0, 18.0], [2.94, 4.55, 18.09], [2.94, 1.34, 18.09], [0.0, 2.94, 19.04], [1.61, 0.0, 19.98], [4.28, 0.0, 19.98], [2.94, 1.47, 20.08], [2.94, 4.41, 20.08], [4.28, 2.94, 20.17], [1.61, 2.94, 20.17], [0.01, 0.02, 21.12], [2.95, 4.26, 22.05], [2.95, 1.62, 22.06], [1.46, 2.94, 22.18], [4.43, 2.94, 22.14], [0.01, 1.62, 22.26], [5.88, 4.28, 22.23], [3.07, 5.88, 23.11], [4.55, 2.96, 24.15], [1.29, 2.98, 24.18], [5.83, 4.46, 24.19], [5.84, 1.48, 24.3], [1.37, 0.01, 24.24], [4.61, 0.01, 24.3], [2.98, 2.8, 25.3], [2.1, 5.69, 25.92], [3.04, 4.3, 26.54], [2.73, 1.34, 26.57], [3.09, 4.3, 53.01], [0.05, 1.47, 53.02], [4.47, 5.87, 51.72], [1.52, 2.92, 51.71], [2.49, 4.91, 50.24], [5.44, 3.91, 50.27], [0.54, 0.96, 50.21], [3.49, 1.95, 50.27], [1.52, 5.87, 48.82], [4.47, 2.93, 48.84], [0.56, 0.94, 47.39], [3.51, 1.97, 47.4], [2.48, 4.92, 47.4], [5.42, 3.89, 47.4], [4.46, 5.87, 45.96], [1.52, 2.93, 45.97], [0.06, 4.4, 44.37], [0.03, 1.46, 44.37], [2.98, 1.46, 44.37], [3.01, 4.4, 44.37], [1.52, 5.87, 42.77], [4.46, 2.93, 42.76], [5.42, 4.92, 41.34], [2.47, 3.89, 41.34], [3.5, 0.95, 41.33], [0.57, 1.97, 41.33], [4.46, 5.88, 39.9], [1.52, 2.93, 39.9], [3.51, 0.94, 38.46], [0.57, 1.97, 38.46], [5.43, 4.92, 38.47], [2.47, 3.89, 38.47], [1.52, 5.87, 37.03], [4.46, 2.93, 37.04], [3.01, 4.4, 35.43], [2.98, 1.46, 35.43], [0.03, 1.46, 35.43], [0.06, 4.4, 35.43], [4.46, 5.87, 33.84], [1.52, 2.93, 33.83], [2.53, 4.87, 32.37], [5.44, 3.91, 32.38], [0.6, 0.9, 32.44], [3.53, 1.98, 32.42], [1.55, 5.87, 30.97], [4.45, 2.95, 30.97], [0.54, 0.95, 29.59], [3.49, 1.96, 29.56], [2.52, 4.99, 29.5], [5.35, 3.95, 29.52], [4.53, 0.06, 28.01], [1.49, 2.95, 28.21], [5.86, 1.61, 26.24], [0.37, 4.73, 26.35]], "largest_force_eV_per_A": 0.027}, "notes_on_the_results": {"warnings": ["ZnGa₂O₄'s bare levels, and so the dipole, are those of its partly filled plane, and may be far from a real surface's. So may the line-up, where the crystals hardly bond.", "In the slab of Ba₂PdF₆, the elements' potentials have shifted from the bulk's by amounts that differ by 0.25 eV, and their mean places its edges.", "Ba₂PdF₆'s bare levels, and so the dipole, are those of its partly filled plane, and may be far from a real surface's. So may the line-up, where the crystals hardly bond.", "The joined cell has rearranged, moving an atom of F in Ba₂PdF₆ by 2.7 Å, and another search could end elsewhere.", "Alone, the slab of Ba₂PdF₆ has rearranged, moving an atom of F by 2.3 Å. Its bare levels are that slab's, and the work is measured against it."]}, "run_times": ["structure search with the learned potential PET-MAD and D3 (117 atoms): 379 s on 16 vCPUs (AMD EPYC).", "r²SCAN+rVV10 potentials and edges of a bulk crystal in our DFT code, 2 runs (14 to 18 atoms): 4 to 8 s each on 16 vCPUs (AMD EPYC).", "HSE06 band edges of a bulk crystal in our DFT code, 2 runs (14 to 18 atoms): 13 to 18 s each on 16 vCPUs (AMD EPYC, Intel Xeon).", "r²SCAN+rVV10 relaxation of a slab in our DFT code, 5 runs (54 to 117 atoms): 47 to 918 s each on 16 vCPUs (AMD EPYC, Intel Xeon).", "r²SCAN+rVV10 single point of a slab in our DFT code, 5 runs (54 to 117 atoms): 31 to 244 s each on 16 vCPUs (Intel Xeon)."]}